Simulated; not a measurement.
{"material": "P6₃/mmc MnTe(0001) on Fm-3m Mg₂Sn(111)", "family": "junctions of semiconductors and insulators", "design": {"substrate": "Mg2Sn", "film": "MnTe", "fit": 1}, "method": "One abrupt interface between two stoichiometric slabs in vacuum, at 0 K, with the film strained to the substrate. Indices are on the axes of each space group's standard setting. Each crystal was relaxed beforehand in r²SCAN+rVV10 in VASP. The learned potential PET-MAD ranked its faces and endings, and with D3 chose the arrangement, and but for magnetic metals and some other magnets set the film's thinning and inner displacements and each slab's far face, which DFT holds as they are. r²SCAN+rVV10 in our DFT code (PAW, 480 eV, dipole correction) relaxed up to 6 Å on each side of the interface, and the same atoms of each slab alone, for up to three pairs of endings. The values are those of the pair with the highest work of separation less the cost of its two cuts, which is the potential's less what the bare slabs gain in DFT. Band edges are those of the unstrained bulk crystals in HSE06, plus any spin–orbit shift from r²SCAN in VASP, lined up by the atoms' potentials in each slab's middle, and followed to the interface along any field there.", "check_against_measurements": {"summary": "The valence offsets were compared with published measurements on 103 pairs, whatever face was measured, and the conduction offsets on 40, many of them derived from measured gaps. They were 0.91 and 0.93 eV off (root mean square). Half of the valence offsets were within 0.38 eV, but 19 missed by over 1 eV, and the worst by 3.9 eV. Sorted afterwards, those with a face that is said to be made neutral by a partly filled plane, or with a warning of a field, did no better than predicting no change, and those with a gap of over 6 eV were about 1.2 eV off. The work and the dipole are unchecked. About a fifth of the library was added after this comparison: most of its magnets, ordered alloys and semimetals, every crystal of over 24 atoms, and those with Pr, Nd or a noble gas.", "properties": {"valence offset": {"bar": "missed, with a mean error in a change of 0.92 eV, against a bar of 0.35 and 1.76 for predicting no change", "least_change_taken_as_resolved": "0.95 eV"}, "conduction offset": {"bar": "missed, with a mean error in a change of 0.70 eV, against a bar of 0.35 and 1.42 for predicting no change", "least_change_taken_as_resolved": "0.95 eV"}}}, "known_limit": "Our DFT code often warns that a k-mesh, which is shifted off Γ, lacks the crystal's symmetry. For 107 bulk crystals with that warning, the HSE06 gaps were within 0.1 eV of VASP's. Its effect on the slabs is untested.", "warnings": ["HSE06 can miss a magnet's gap by over 1 eV. It makes those of iron(III)'s and chromium(III)'s oxides too wide, and those of manganese(II)'s compounds too narrow.", "Nothing tests how far the two crystals would react in time, or whether this interface could be grown. Other faces, endings or oxygen contents can give very different values."], "caution": "Some of these results are doubtful; see the notes after them.", "substrate": {"formula": "Mg2Sn", "space_group": "Fm-3m", "lattice_lengths_A": [6.737, 6.737, 6.737], "face": "(111)", "cells_in_the_ending": 1, "outer_planes_before_relaxing": "Mg, Sn at 1.0 Å, Mg at 1.9 Å", "on_the_relaxed_bare_face": "each element's outermost atom lies at a depth of 0.0 Å for Mg and 0.6 Å for Sn", "hse06_gap_eV": 0.04, "r2scan_rvv10_gap_without_spin_orbit_coupling_eV": 0.2, "spin_orbit_coupling_included": true, "bare_ionisation_energy_eV": 3.21, "bare_electron_affinity_eV": 3.17}, "film": {"formula": "MnTe", "space_group": "P6_3/mmc", "lattice_lengths_A": [4.113, 4.113, 6.571], "face": "(0001)", "cells_in_the_ending": 2, "outer_planes_before_relaxing": "Te, Mn₂ at 1.6 Å", "on_the_relaxed_bare_face": "each element's outermost atom lies at a depth of 0.0 Å for Te and 1.5 Å for Mn", "space_group_note": "The group is that without the spins. The cell was relaxed in a magnetic order of lower symmetry.", "note": "The lattice lengths are the unstrained crystal's, and the bare levels the strained film's.", "hse06_gap_eV": 1.07, "r2scan_rvv10_gap_without_spin_orbit_coupling_eV": 0.75, "spin_orbit_coupling_included": true, "bare_ionisation_energy_eV": 5.45, "bare_electron_affinity_eV": 4.38}, "fit": "4 cells of MnTe(0001) on 3 of Mg₂Sn(111), with [2-1-10] along [1-21], in 59.0 Å² and 110 atoms; the film is strained by +0.3% and +0.3% in the plane and −0.2% along its normal", "values": {"valence_offset_eV": -1.1, "conduction_offset_eV": -0.08, "work_of_separation_J_per_m2": 0.42, "shortest_distance_across_A": 2.94, "interface_dipole_eV": 1.13, "alignment": "a broken gap (type III), with the lower conduction edge in MnTe and the higher valence edge in Mg₂Sn"}, "standard_errors": {"valence_offset_eV": 0.2, "conduction_offset_eV": 0.2, "interface_dipole_eV": 0.2}, "definitions": {"valence_offset_eV": "The film's valence edge less the substrate's.", "conduction_offset_eV": "The film's conduction edge less the substrate's.", "work_of_separation_J_per_m2": "The energy to part the interface into two relaxed slabs, with the film still strained.", "shortest_distance_across_A": "The shortest distance between an atom of the substrate and one of the film.", "interface_dipole_eV": "How far joining raises the film's levels against the substrate's, from where a common vacuum level puts them.", "standard_errors": "Rough allowances for tied endings, a field in a slab, charge in r²SCAN's bands or a semimetal's gap on the k-mesh. They aren't statistical, and leave out the method's own error."}, "search": ["the learned potential PET-MAD, with D3's dispersion, relaxed 32 placings, and has a work of separation of 0.49 J/m² for this one", "Mg₂Sn ends, before relaxing and in one cell of its face, in Mg, Sn at 1.0 Å, Mg at 1.9 Å", "MnTe(0001) is made neutral by a partly filled outer plane, and ends, before relaxing and in 2 cells of its face, in Te, Mn₂ at 1.6 Å", "the potential has no spin, and was given Mg in place of Mn"], "other_endings": [], "bonding": "shortest distance across 2.94 Å (Te–Mg, the film's atom first); contacts within 1.17 times their covalent radii and 0.7 Å of both atoms' shortest: Te–Mg 3.4 per nm² at 2.94–2.96 Å", "magnetism": ["bulk MnTe is antiferromagnetic, with 4.3 µB on Mn, which came lowest from 6 collinear starts in VASP's r²SCAN before it was relaxed, by 33 meV for each magnetic atom; longer and non-collinear orders weren't tried, and the real crystal's may differ", "in our DFT code's spheres, which differ from VASP's, its magnetic atoms nearest the interface have 4.2 to 4.4 µB on Mn, against 4.3 to 4.4 µB on Mn at the bare face; inside the slab they have 4.4 µB on Mn", "MnTe's cells are counted as magnetic ones, and its slab's moments needn't cancel", "MnTe's spin–orbit shifts are for one arbitrary direction of its spins", "with spins started as in the bulk, the joined cell has 19.9 µB, and its parts 20.0"], "moments_of_the_structures_atoms_bohr_magnetons": [0.0, 0.0, 0.0, 0.0, 0.0, 0.0, 0.0, 0.0, 0.0, 0.0, 0.0, 0.0, 0.0, 0.0, 0.0, 0.0, 0.0, 0.01, 0.0, -0.0, 0.0, 0.0, 0.0, 0.0, 0.0, 0.0, -0.0, 0.0, 0.0, 0.0, 0.0, 0.0, 0.0, 0.0, 0.0, 0.0, 0.0, 0.0, 0.0, 0.0, 0.0, 0.0, 0.0, 0.0, 0.0, 0.0, 0.0, 0.0, 0.0, 0.0, 0.0, 0.0, 0.0, 0.01, 0.01, 4.37, 4.46, -0.02, 0.03, -4.35, -4.42, 0.01, 0.0, 4.36, 4.37, -0.0, 0.0, -4.36, -4.36, 0.0, 0.0, 4.35, 4.35, 0.0, -0.01, -4.36, -4.31, -0.03, 0.03, 4.39, 4.34, -0.01, 0.01, 4.37, 4.46, -0.02, 0.03, -4.35, -4.42, 0.01, 0.0, 4.36, 4.37, -0.0, 0.0, -4.36, -4.36, 0.0, 0.0, 4.35, 4.35, 0.0, -0.0, -4.36, -4.26, 0.0, 0.03, 4.39, 4.24, 0.03], "structure": {"cell_A": [[0.0, 8.252, 0.0], [-7.146, -4.126, 0.0], [0.0, 0.0, 61.44]], "symbols": "Mg Sn Mg Mg Sn Mg Mg Sn Mg Mg Sn Mg Mg Sn Mg Mg Sn Mg Mg Sn Mg Mg Sn Mg Mg Sn Mg Mg Sn Mg Mg Sn Mg Mg Sn Mg Mg Sn Mg Mg Sn Mg Mg Sn Mg Mg Sn Mg Mg Sn Mg Mg Sn Mg Te Mn Mn Te Te Mn Mn Te Te Mn Mn Te Te Mn Mn Te Te Mn Mn Te Te Mn Mn Te Te Mn Mn Te Te Mn Mn Te Te Mn Mn Te Te Mn Mn Te Te Mn Mn Te Te Mn Mn Te Te Mn Mn Te Te Mn Mn Te", "substrate_atoms": 54, "positions_from_the_learned_potential_A": [[-4.76, -0.0, 6.9], [-2.38, 1.37, 7.55], [-4.76, 2.75, 8.64], [-2.38, 1.37, 10.52], [-4.76, 2.75, 11.53], [-4.76, 0.0, 12.5], [-4.76, 2.75, 14.45], [-4.76, 0.0, 15.42], [-2.38, 1.38, 16.39], [-4.76, 0.0, 18.34], [-2.38, 1.38, 19.31], [-4.76, 2.75, 20.28], [-2.38, 1.38, 22.23], [-4.76, 2.75, 23.2], [-4.76, -0.0, 24.26], [-4.76, 2.72, 26.14], [-4.77, 0.03, 27.23], [-2.34, 1.39, 28.11], [-7.14, 4.13, 6.9], [-4.76, 5.5, 7.55], [-7.14, -1.38, 8.64], [-4.76, 5.5, 10.52], [-7.15, -1.38, 11.53], [0.0, 0.0, 12.5], [-7.15, -1.38, 14.45], [0.0, 0.0, 15.42], [-4.76, -2.75, 16.39], [0.0, 0.0, 18.34], [-4.76, -2.75, 19.31], [-7.15, -1.38, 20.28], [-4.76, -2.75, 22.23], [-0.0, 2.75, 23.2], [-7.14, 4.13, 24.21], [-0.02, 2.77, 26.15], [-7.14, 4.13, 27.1], [-4.77, -2.75, 27.81], [-2.38, 4.13, 6.9], [-0.0, 5.5, 7.55], [-2.38, 6.87, 8.64], [-7.14, 1.37, 10.52], [-2.38, 6.88, 11.53], [-2.38, 4.13, 12.5], [-2.38, 6.88, 14.45], [-2.38, 4.13, 15.42], [-0.0, 5.5, 16.39], [-2.38, 4.13, 18.34], [0.0, 5.5, 19.31], [-2.38, 6.88, 20.28], [0.0, 5.5, 22.23], [-2.38, 6.88, 23.2], [-2.39, 4.13, 24.21], [-2.37, -1.35, 26.15], [-2.4, 4.12, 27.1], [-0.06, 5.52, 28.07], [-1.6, -0.48, 54.54], [-6.94, -0.49, 52.55], [-2.64, 5.71, 53.0], [-4.34, 3.64, 51.34], [-0.73, 5.7, 50.82], [-6.58, -0.49, 49.28], [-3.23, 5.71, 49.41], [-5.5, -2.55, 47.61], [-1.93, -0.49, 47.61], [-6.69, -0.49, 45.97], [-3.12, 5.7, 45.97], [-4.31, 3.64, 44.33], [-0.74, 5.7, 44.33], [-6.69, -0.49, 42.69], [-3.12, 5.7, 42.69], [-5.5, -2.55, 41.05], [-1.93, -0.49, 41.05], [-6.69, -0.49, 39.41], [-3.12, 5.7, 39.41], [-4.31, 3.64, 37.77], [-0.74, 5.7, 37.77], [-6.64, -0.45, 36.06], [-3.13, 5.7, 36.14], [-5.42, -2.56, 33.7], [-1.93, -0.49, 34.46], [-7.1, -0.63, 32.4], [-2.76, 5.69, 32.71], [-0.67, 5.69, 30.89], [-1.6, 3.65, 54.54], [-6.94, 3.64, 52.55], [-2.64, 1.59, 53.0], [-4.34, -0.49, 51.34], [-0.73, 1.57, 50.82], [-6.58, 3.64, 49.28], [-3.23, 1.58, 49.41], [-5.5, 1.57, 47.61], [-1.93, 3.64, 47.61], [-6.69, 3.64, 45.97], [-3.12, 1.57, 45.97], [-4.31, -0.49, 44.33], [-0.74, 1.57, 44.33], [-6.69, 3.64, 42.69], [-3.12, 1.57, 42.69], [-5.5, 1.57, 41.05], [-1.93, 3.64, 41.05], [-6.69, 3.64, 39.41], [-3.12, 1.57, 39.41], [-4.31, -0.49, 37.77], [-0.74, 1.57, 37.77], [-6.64, 3.62, 36.05], [-3.24, 1.57, 36.13], [-5.56, 1.57, 34.23], [-1.94, 3.64, 34.47], [-7.1, 3.79, 32.37], [-3.13, 1.57, 32.93], [-1.44, 1.57, 30.84]], "relaxed_positions_A": [[-4.76, -0.0, 6.9], [-2.38, 1.37, 7.55], [-4.76, 2.75, 8.64], [-2.38, 1.37, 10.52], [-4.76, 2.75, 11.53], [-4.76, 0.0, 12.5], [-4.76, 2.75, 14.45], [-4.76, 0.0, 15.42], [-2.38, 1.38, 16.39], [-4.76, 0.0, 18.34], [-2.38, 1.38, 19.31], [-4.76, 2.75, 20.28], [-2.38, 1.38, 22.23], [-4.76, 2.75, 23.2], [-4.77, -0.0, 24.27], [-4.75, 2.71, 26.15], [-4.76, 0.02, 27.26], [-2.34, 1.39, 28.12], [-7.14, 4.13, 6.9], [-4.76, 5.5, 7.55], [-7.14, -1.38, 8.64], [-4.76, 5.5, 10.52], [-7.15, -1.38, 11.53], [0.0, 0.0, 12.5], [-7.15, -1.38, 14.45], [0.0, 0.0, 15.42], [-4.76, -2.75, 16.39], [0.0, 0.0, 18.34], [-4.76, -2.75, 19.31], [-7.15, -1.38, 20.28], [-4.76, -2.75, 22.23], [0.0, 2.75, 23.2], [-7.14, 4.13, 24.23], [-0.01, 2.76, 26.16], [-7.13, 4.11, 27.15], [-4.76, -2.76, 27.82], [-2.38, 4.13, 6.9], [-0.0, 5.5, 7.55], [-2.38, 6.87, 8.64], [-7.14, 1.37, 10.52], [-2.38, 6.88, 11.53], [-2.38, 4.13, 12.5], [-2.38, 6.88, 14.45], [-2.38, 4.13, 15.42], [0.0, 5.5, 16.39], [-2.38, 4.13, 18.34], [0.0, 5.5, 19.31], [-2.38, 6.88, 20.28], [0.0, 5.5, 22.23], [-2.38, 6.88, 23.2], [-2.4, 4.13, 24.22], [-2.36, -1.36, 26.16], [-2.39, 4.11, 27.14], [-0.06, 5.52, 28.1], [-1.58, -0.48, 54.31], [-6.93, -0.49, 52.32], [-2.62, 5.72, 52.77], [-4.33, 3.64, 51.11], [-0.71, 5.7, 50.59], [-6.56, -0.49, 49.05], [-3.21, 5.71, 49.18], [-5.49, -2.55, 47.38], [-1.91, -0.49, 47.38], [-6.68, -0.49, 45.74], [-3.1, 5.7, 45.74], [-4.29, 3.64, 44.1], [-0.72, 5.7, 44.1], [-6.68, -0.49, 42.46], [-3.1, 5.7, 42.46], [-5.49, -2.55, 40.82], [-1.91, -0.49, 40.82], [-6.68, -0.49, 39.18], [-3.1, 5.7, 39.18], [-4.29, 3.64, 37.54], [-0.72, 5.7, 37.54], [-6.61, -0.48, 35.88], [-3.13, 5.7, 35.98], [-5.44, -2.56, 33.69], [-1.93, -0.49, 34.42], [-7.12, -0.63, 32.41], [-2.8, 5.69, 32.77], [-0.74, 5.71, 30.97], [-1.58, 3.65, 54.31], [-6.93, 3.64, 52.32], [-2.62, 1.59, 52.77], [-4.33, -0.49, 51.11], [-0.71, 1.58, 50.59], [-6.56, 3.64, 49.05], [-3.21, 1.58, 49.18], [-5.49, 1.58, 47.38], [-1.91, 3.64, 47.38], [-6.68, 3.64, 45.74], [-3.1, 1.58, 45.74], [-4.29, -0.49, 44.1], [-0.72, 1.58, 44.1], [-6.68, 3.64, 42.46], [-3.1, 1.58, 42.46], [-5.49, 1.58, 40.82], [-1.91, 3.64, 40.82], [-6.68, 3.64, 39.18], [-3.1, 1.58, 39.18], [-4.29, -0.49, 37.54], [-0.72, 1.58, 37.54], [-6.61, 3.63, 35.87], [-3.22, 1.58, 35.98], [-5.51, 1.57, 34.18], [-1.93, 3.64, 34.44], [-7.13, 3.81, 32.39], [-3.08, 1.57, 32.97], [-1.41, 1.59, 30.9]], "largest_force_eV_per_A": 0.066}, "notes_on_the_results": {"warnings": ["r²SCAN all but closes Mg₂Sn's gap, so its edges are less sure.", "MnTe's bare levels, and so the dipole, are those of its partly filled plane, and may be far from a real surface's. So may the line-up, where the crystals hardly bond.", "In r²SCAN's narrower gaps the two crystals' bands overlap, so charge that passes between them may make the offsets too small."]}, "run_times": ["structure search with the learned potential PET-MAD and D3 (110 atoms): 192 s on 16 vCPUs (AMD EPYC).", "r²SCAN+rVV10 potentials and edges of a bulk crystal in our DFT code, 2 runs (3 to 4 atoms): 4 to 6 s each on 16 vCPUs (AMD EPYC).", "HSE06 band edges of a bulk crystal in our DFT code, 2 runs (3 to 4 atoms): 6 to 14 s each on 16 vCPUs (AMD EPYC).", "r²SCAN+rVV10 relaxation of a slab in our DFT code, 3 runs (54 to 110 atoms): 19 to 488 s each on 16 vCPUs (AMD EPYC, Intel Xeon).", "r²SCAN+rVV10 single point of a slab in our DFT code (110 atoms): 468 s on 60 vCPUs (Intel Xeon).", "r²SCAN+rVV10 single point of a slab in our DFT code, 2 runs (54 to 56 atoms): 41 to 124 s each on 16 vCPUs (AMD EPYC)."]}